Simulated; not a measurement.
{"series": "On bare α-Al₂O₃(0001), M(CH₃)₃ converts the oxide: one Al atom leaves with CH₃ ligands, and the rest of the reagent stays", "what_changes": "the central atom M", "about": "These values are gathered from the members' own records, and the series may have further members that aren't given here. A pair of members is compared in the methods that have both. The methods disagree on it if two put it in opposite orders, each by more than any stated margin, and it's otherwise too close to tell if one is within that margin. Signs are counted likewise. A percentage is null where the mean size is within the margin. Agreement between methods doesn't show that they're right.", "quantities": [{"quantity": "the energy of the conversion, in eV", "methods_and_checks": ["A model of a step in thermal atomic layer etching. Materials and reagents are varied systematically, so this pair needn't be a known or workable etch. Each value is the energy of its equation's right side less the left, so a large positive one is a very unfavourable step. What isn't in square brackets is a gas. Each gas is the one written molecule, though some would condense or form dimers, as those of Al and Ga do strongly. A conversion counts from the free reagent and the bare surface, so it includes the binding of all that stays. The merely adsorbed reagent may lie far lower, so a negative value doesn't show that the oxide is etched. Plane-wave PAW DFT, with no zero-point terms. Learned potentials proposed the structures, r²SCAN+rVV10 converged them, and any other method is a single point on those. RPBE has no dispersion term, so can put a state that dispersion binds, as it does a large adsorbed molecule, far too high. This sort of step hasn't been checked against measurements on surfaces. With two or more ligands on the atom, one search alone can miss a far lower form. "], "members": [{"member": "B", "note": "[surface] + B(CH₃)₃ → [converted surface] + Al(CH₃)₃.", "r²SCAN+rVV10": 0.93, "HSE06-D3(BJ)": 1.02, "rev-vdW-DF2": 0.68, "RPBE": 0.37, "ωB97M-V": 0.84}, {"member": "Ga", "note": "[surface] + Ga(CH₃)₃ → [converted surface] + Al(CH₃)₃.", "r²SCAN+rVV10": 2.24, "HSE06-D3(BJ)": 2.26, "rev-vdW-DF2": 2.25, "RPBE": 2.26, "ωB97M-V": 2.31}, {"member": "In", "note": "[surface] + In(CH₃)₃ → [converted surface] + Al(CH₃)₃.", "r²SCAN+rVV10": 3.12, "HSE06-D3(BJ)": 3.17, "rev-vdW-DF2": 3.16, "RPBE": 3.29, "ωB97M-V": 3.26}], "agreement": {"margin": 0.03, "all methods but RPBE": {"on_each_member's_sign": {"agree": 3, "disagree": 0}, "on_each_pair's_order": {"agree": 3, "disagree": 0}}, "all methods": {"on_each_member's_sign": {"agree": 3, "disagree": 0}, "on_each_pair's_order": {"agree": 3, "disagree": 0}}, "HSE06-D3(BJ) against r²SCAN+rVV10": {"on_each_member's_sign": {"agree": 3, "disagree": 0}, "on_each_pair's_order": {"agree": 3, "disagree": 0}, "mean_difference": 0.0533, "mean_absolute_difference_as_percent_of_the_mean_size": 2.5, "mean_absolute_difference_in_changes_between_members_as_percent_of_their_mean_size": 3.2}, "rev-vdW-DF2 against r²SCAN+rVV10": {"on_each_member's_sign": {"agree": 3, "disagree": 0}, "on_each_pair's_order": {"agree": 3, "disagree": 0}, "mean_difference": -0.0667, "mean_absolute_difference_as_percent_of_the_mean_size": 4.8, "mean_absolute_difference_in_changes_between_members_as_percent_of_their_mean_size": 13.2}, "ωB97M-V against r²SCAN+rVV10": {"on_each_member's_sign": {"agree": 3, "disagree": 0}, "on_each_pair's_order": {"agree": 3, "disagree": 0}, "mean_difference": 0.04, "mean_absolute_difference_as_percent_of_the_mean_size": 4.8, "mean_absolute_difference_in_changes_between_members_as_percent_of_their_mean_size": 10.5}, "RPBE against r²SCAN+rVV10": {"on_each_member's_sign": {"agree": 3, "disagree": 0}, "on_each_pair's_order": {"agree": 3, "disagree": 0}, "mean_difference": -0.123, "mean_absolute_difference_as_percent_of_the_mean_size": 11.9, "mean_absolute_difference_in_changes_between_members_as_percent_of_their_mean_size": 33.3}}}]}